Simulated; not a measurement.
{"material": "amorphous La₅₈Si₃₇Ti₅ oxynitride with 17% N", "family": "silicate, aluminate and oxynitride glasses", "design": {"Al": 0, "Mg": 0, "Sr": 0, "La": 58, "Y": 0, "Sc": 0, "Ta": 0, "Ti": 5, "nitrogen": 17}, "nominal_atomic_percent": {"La": 22.52, "Si": 14.36, "Ti": 1.94, "O": 50.78, "N": 10.4}, "method": "One small cell of this glass, which a learned potential quenched from the melt. r²SCAN in the DFT code relaxed the atoms without spin, in a cell whose volume the potential had set, and HSE06 was run on the result. A gap lies between a cell's highest filled and lowest empty levels at Γ, so tail and defect states count. The formation energy is from the elements' crystals and O₂ and N₂ molecules, with no correction. The quench is many orders of magnitude faster than any real melt's, and the glass has no hydrogen or pores, so a deposited film may be denser or lighter. This composition may crystallise, unmix or lose nitrogen when it is really melted.", "check_against_measurements": "None of these values has been checked against measurements.", "atoms_in_the_cell": {"La": 18, "N": 8, "O": 41, "Si": 11, "Ti": 2}, "shows_crystalline_order": false, "formation_energy_ev_per_atom": -3.108, "r2scan_gap_ev": 3.348, "hse06_gap_ev": 4.29, "relaxation": {"converged": true, "steps": 13, "energy_change_ev": -0.169, "largest_force_left_ev_per_angstrom": 0.03}, "structure_from_the_learned_potential": {"cubic_cell_side_angstrom": 10.612, "positions_angstrom": {"La": [[5.25, 3.242, 7.98], [6.218, 6.776, 7.376], [1.4, 2.504, 2.347], [5.8, 7.368, 0.577], [5.142, 1.142, 0.866], [2.401, 6.835, 2.149], [1.294, 4.799, 5.687], [10.499, 7.087, 8.106], [2.408, 1.236, 6.264], [9.034, 7.813, 5.071], [6.001, 0.307, 5.356], [2.808, 8.112, 5.735], [8.473, 3.762, 10.296], [8.248, 3.922, 5.921], [7.967, 9.98, 8.714], [8.248, 10.18, 1.932], [4.479, 4.094, 4.347], [1.721, 10.132, 10.435]], "N": [[8.519, 1.741, 4.363], [6.761, 4.019, 3.649], [8.889, 5.709, 3.535], [2.593, 4.53, 10.294], [10.21, 2.166, 6.538], [4.548, 8.523, 2.718], [1.902, 8.969, 3.322], [2.62, 7.655, 10.432]], "O": [[6.034, 1.168, 3.132], [0.349, 0.278, 1.981], [5.698, 8.707, 8.697], [0.892, 0.584, 8.342], [7.812, 2.009, 1.272], [9.172, 6.155, 9.88], [8.683, 10.419, 6.211], [5.392, 8.042, 5.426], [3.212, 0.27, 1.929], [9.803, 5.502, 6.428], [4.896, 6.062, 9.16], [3.718, 10.408, 4.585], [0.349, 0.348, 4.655], [7.265, 5.311, 1.239], [7.054, 9.114, 3.821], [3.984, 10.555, 9.763], [10.106, 8.607, 10.147], [10.474, 6.642, 1.48], [5.716, 4.832, 6.272], [5.904, 0.566, 7.968], [3.055, 6.03, 4.71], [6.319, 6.642, 3.28], [9.061, 1.429, 9.064], [2.198, 2.934, 4.64], [7.483, 3.904, 8.155], [8.287, 7.871, 7.448], [9.806, 9.008, 3.302], [3.626, 3.248, 2.003], [0.526, 7.982, 6.028], [6.763, 10.148, 0.217], [0.351, 3.21, 8.983], [2.198, 6.32, 7.668], [10.059, 3.937, 1.59], [0.951, 5.11, 3.267], [4.372, 5.626, 1.382], [4.721, 2.196, 5.91], [2.776, 2.89, 8.09], [8.105, 7.929, 1.044], [3.693, 9.85, 7.245], [5.094, 3.331, 10.459], [1.974, 1.965, 0.019]], "Si": [[10.395, 1.789, 8.199], [4.775, 10.041, 8.45], [3.977, 4.193, 0.7], [3.415, 9.769, 3.1], [1.95, 3.136, 9.495], [7.352, 5.404, 2.856], [9.571, 0.976, 5.472], [0.516, 9.929, 3.315], [10.139, 5.305, 2.48], [9.44, 7.331, 0.366], [5.768, 8.089, 3.821]], "Ti": [[3.052, 6.265, 9.356], [7.412, 2.385, 3.039]]}}, "structure_relaxed_by_dft": {"cubic_cell_side_angstrom": 10.612, "positions_angstrom": {"La": [[5.257, 3.215, 7.997], [6.25, 6.717, 7.371], [1.378, 2.565, 2.336], [5.764, 7.525, 0.522], [5.134, 1.162, 0.891], [2.409, 6.77, 2.166], [1.365, 4.789, 5.697], [10.541, 7.048, 8.121], [2.397, 1.209, 6.267], [9.073, 7.835, 5.101], [5.958, 0.252, 5.354], [2.835, 8.094, 5.71], [8.438, 3.779, 10.323], [8.274, 3.94, 5.914], [8.005, 9.94, 8.64], [8.316, 10.157, 1.843], [4.543, 3.933, 4.335], [1.736, 10.133, 10.449]], "N": [[8.481, 1.686, 4.391], [6.849, 4.03, 3.668], [8.888, 5.771, 3.547], [2.565, 4.548, 10.29], [10.184, 2.152, 6.562], [4.504, 8.484, 2.72], [1.871, 8.954, 3.289], [2.619, 7.68, 10.393]], "O": [[5.823, 1.411, 3.271], [0.333, 0.308, 2.009], [5.757, 8.737, 8.665], [0.9, 0.583, 8.353], [7.651, 1.971, 1.282], [9.239, 6.113, 9.891], [8.698, 10.374, 6.245], [5.462, 8.052, 5.404], [3.201, 0.252, 1.91], [9.87, 5.509, 6.406], [4.918, 6.131, 9.152], [3.686, 10.37, 4.56], [0.344, 0.319, 4.693], [7.286, 5.28, 1.232], [7.009, 9.179, 3.722], [3.996, 10.563, 9.728], [10.116, 8.602, 10.18], [10.493, 6.632, 1.493], [5.692, 4.789, 6.262], [5.974, 0.602, 8.009], [3.064, 6.024, 4.667], [6.319, 6.646, 3.266], [9.068, 1.398, 9.094], [2.208, 2.886, 4.622], [7.476, 3.98, 8.165], [8.323, 7.857, 7.457], [9.792, 9.021, 3.309], [3.608, 3.33, 2.01], [0.547, 8.035, 6.068], [6.628, 10.026, 0.35], [0.335, 3.205, 8.994], [2.233, 6.317, 7.663], [9.994, 3.942, 1.631], [0.937, 5.081, 3.276], [4.369, 5.684, 1.281], [4.679, 2.136, 5.964], [2.753, 2.908, 8.07], [8.105, 7.886, 1.012], [3.807, 9.883, 7.186], [5.08, 3.35, 10.457], [1.987, 1.973, 0.009]], "Si": [[10.393, 1.783, 8.224], [4.828, 10.075, 8.436], [3.968, 4.225, 0.677], [3.381, 9.743, 3.072], [1.938, 3.146, 9.487], [7.371, 5.43, 2.842], [9.557, 0.951, 5.498], [0.502, 9.936, 3.325], [10.127, 5.318, 2.506], [9.456, 7.3, 0.368], [5.777, 8.092, 3.786]], "Ti": [[3.066, 6.273, 9.353], [7.37, 2.37, 3.058]]}}, "run_times": ["a learned potential's quench at 7 K/ps in LAMMPS, 4 melts to a run, 4 runs (397 to 402 atoms): 2,369 to 2,447 s each on 4 vCPUs (Intel Xeon).", "a learned potential's quench of 6 small cells in LAMMPS (80 atoms): 295 s on 4 vCPUs (AMD EPYC).", "r²SCAN relaxation, 6 runs (80 to 82 atoms): 41 to 102 s each on 16 vCPUs (AMD EPYC, Intel Xeon).", "r²SCAN single point, 6 runs (80 to 82 atoms): 7 to 17 s each on 16 vCPUs (AMD EPYC, Intel Xeon).", "HSE06 single point, 6 runs (80 to 82 atoms): 15 to 29 s each on 16 vCPUs (AMD EPYC, Intel Xeon)."]}